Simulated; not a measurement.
{"formula": "Li3CmI6", "space_group": "C2", "property": "orbital make-up of the electronic states", "method": {"name": "r²SCAN+rVV10, with Löwdin's projections of the states", "program": "our DFT code", "known_error": "In our tests on 61 crystals, our DFT code and VASP agreed within 0.05 eV on a centre and 1 point on a share nine times in ten, but another choice of orbitals often changes a share by 10 to 60% of itself, and typically moves a centre by 0.1 eV, or by 0.3 for an early metal's d and 0.7 for a metal's p."}, "notes": ["Our DFT code projects the states on free atoms' orbitals, made orthogonal by Löwdin's method, and our own script averages over energy, so counts and shares are approximate.", "A shell's centre is the mean energy of the middle 80% of its filled states, over all its element's atoms, and its marks are the means around their 10% and 90% points. Its count includes its share of the bonds, so a formally empty shell has one too.", "Energies are from the valence-band top, and states are counted down to −12 eV, or −17 for Cm 6d and I 5p. A shell may have gaps between its marks, so its centre is a mean and needn't be a level. Weight in a distant band can pull a mark far out, and the centre too.", "In reality the 5f states of Cm are much changed by spin–orbit coupling and by correlation, which are left out, so their figures are only a rough guide.", "The shares of the highest filled and the lowest empty state are means over any states that are degenerate with them. Those within 0.3 eV can differ, since a flatter band nearby can outweigh that state.", "The rest of the states lies in shells that aren't named, such as most elements' outer s, or in no orbital, as between the atoms. Most metals' empty p shells aren't projected on, so their neighbours' counts and shares take in part of that weight.", "The d shell of Cm is wide enough to take in part of the neighbours' states, so its weight in the filled states can be too high.", "These states are calculated without spin–orbit coupling, which would split I 5p.", "The remaining notes are on the crystal's structure and ground state.", "Nearly all the compounds of Cm from which the hull is built are copies of like elements' compounds, so a missing competing phase is likelier than usual.", "The gap of a halide in r²SCAN+rVV10 is typically 25 to 35% too narrow, by our tests.", "With spin–orbit coupling a gap in r²SCAN+rVV10 is usually too narrow, so it needn't be nearer the real one than the gap without.", "r²SCAN+rVV10 can choose the wrong magnetic order, or give one to a crystal that really has none."], "caution": "The crystal's structure or ground state is in some doubt; see the notes after the results.", "structure": {"cell": {"a": 7.424, "b": 12.885, "c": 7.408, "beta": 109.48}, "sites": [["Li", "2a", 0, 0, 0], ["Li", "2a", 0, 0.3424, 0], ["Li", "2b", 0, 0.8306, 0.5], ["Cm", "2a", 0, 0.6732, 0], ["I", "4c", 0.2469, 0.8439, 0.2557], ["I", "4c", 0.2416, 0.1777, 0.2492], ["I", "4c", 0.2545, 0.5023, 0.2452]], "relaxed_in": "r²SCAN+rVV10", "starting_structure": "a guess, made by putting other elements into another crystal's structure, with its cell estimated from like compounds, by learned potentials and a fit to DFT's volumes"}, "values": {"filled_shells": {"Cm 6d": {"electrons_per_atom": 1.9, "centre_eV": null, "lower_mark_eV": null, "upper_mark_eV": -1.0}, "Cm 5f": {"electrons_per_atom": 7.2, "centre_eV": -2.64, "lower_mark_eV": -2.8, "upper_mark_eV": -2.0}, "I 5p": {"electrons_per_atom": 5.4, "centre_eV": -1.48, "lower_mark_eV": -2.7, "upper_mark_eV": -0.5}}, "shares_within_0.3_eV_of_the_valence_band_top_percent": {"I 5p": 95, "Cm 5f": 3, "Cm 6d": 1, "the rest": 1}, "shares_within_0.3_eV_of_the_conduction_band_bottom_percent": {"Cm 5f": 96, "I 5p": 2, "the rest": 2}, "shares_of_the_highest_filled_state_percent": {"I 5p": 95, "Cm 5f": 4, "the rest": 1}, "shares_of_the_lowest_empty_state_percent": {"Cm 5f": 99, "the rest": 1}, "other_spins_edge_below_the_valence_band_top_eV": 0.22, "other_spins_edge_above_the_conduction_band_bottom_eV": 0.68, "top_and_bottom_have_opposite_spins": true}, "ground_state": {"method": "r²SCAN+rVV10", "program": "our DFT code", "energy_above_hull_meV_per_atom": 7, "magnetic_order": "ferromagnetic", "kind_of_order_is_decided_in_this_method": false}, "notes_on_the_results": {"notes": ["Part of Cm 6d lies far down, among the s bands, which pull its lower mark down to −11.6 eV, and can pull its centre too, which comes out at −3.09 eV, so neither is given as a value.", "The remaining notes are on the crystal's structure and ground state.", "The magnetic order is undecided, since the lowest states are too close to rank with confidence. The spins lie 7.4 Å or more apart and hardly couple, so they would be paramagnetic at all but the lowest temperatures.", "The gap depends on the order: in r²SCAN+rVV10 and on the same k-points, another state, with opposed spins and no net moment, has a gap that is 0.09 eV wider."]}, "run_times": {"this_property": ["Our DFT code, r²SCAN+rVV10 single point with density of states (10 atoms, 4×4×4 k-mesh, 648-point k-mesh for the density of states, spin-polarised): 2.6 min on 16 vCPUs (Intel Xeon)."]}}